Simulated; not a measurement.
{"material": "P6₃/mmc Ta₂AlC(0001) on P-1 In₄Sn₃O₁₂(001)", "family": "metals on semiconductors and insulators", "design": {"substrate": "In4Sn3O12", "film": "Ta2AlC", "fit": 1}, "method": "One abrupt interface between two stoichiometric slabs in vacuum, at 0 K, with the film strained to the substrate. Indices are on the axes of each space group's standard setting. Each crystal was relaxed beforehand in r²SCAN+rVV10 in VASP. The learned potential PET-MAD ranked its faces and endings, and with D3 chose the arrangement, and but for magnetic metals and some other magnets set the film's thinning and inner displacements and each slab's far face, which DFT holds as they are. r²SCAN+rVV10 in our DFT code (PAW, 480 eV, dipole correction) relaxed up to 6 Å on each side of the interface, and the same atoms of each slab alone, for up to three pairs of endings. The values are those of the pair with the highest work of separation less the cost of its two cuts, which is the potential's less what the bare slabs gain in DFT. Band edges are those of the unstrained bulk crystals in HSE06, plus any spin–orbit shift from r²SCAN in VASP, lined up by the atoms' potentials in each slab's middle, and followed to the interface along any field there.", "check_against_measurements": {"summary": "The barriers were compared with published measurements on 249 pairs, whatever face was measured and with a pair's two barriers related by its measured gap, and were 0.45 eV off for electrons and 0.53 for holes (root mean square), with the largest misses on wide gaps. Their differences between two substrates under one metal beat predicting none, though for electrons only narrowly without the gaps of over 5 eV, but those between two metals on one substrate didn't: they were 0.44 eV off against 0.38, though 70% of those measured at 0.2 eV or more had the right sign. The works were compared with those of 62 pairs, mostly from liquid drops on ceramics or glass and then raised by 28% (the median by which the solid metals' calculated surface energies exceed their liquids' measured surface tensions), and were 0.76 J/m² too high on average, most of all on nitrides, SiC and diamond, and their differences were worse than predicting none (1.04 against 0.54 J/m²). The dipole is unchecked. Where two metals' barriers were calculated to differ by 0.65 eV or more, the measured difference was typically a third of that, so a ranking of metals is the calculation's, and may not hold in real contacts. The 25 electron barriers that were calculated at 0.6 eV or less, with 1.5 eV or more for holes, were 0.5 eV too low on average. About a fifth of the library was added after this comparison: most of its magnets, ordered alloys and semimetals, every crystal of over 24 atoms, and those with Pr, Nd or a noble gas. Eleven electron barriers with those metals, seven of them Cr's, were then 0.77 eV off, or 0.43 without Cr on BN, which was 2.2 eV too low. Three more were stopped unfinished.", "properties": {"electron barrier": {"bar": "missed, with an error in a change of substrate of 0.63 eV, against a bar of 0.40 and 1.31 for predicting no change", "least_change_taken_as_resolved": "0.65 eV"}, "hole barrier": {"bar": "missed, with an error in a change of substrate of 0.80 eV, against a bar of 0.40 and 1.71 for predicting no change", "least_change_taken_as_resolved": "0.8 eV"}}, "failed": {"a barrier's change between two metals on one substrate": "an error of 0.44 eV, against a bar of 0.40 and 0.38 for predicting no change", "work of separation": "an error in a change of 1.04 J/m², against a bar of 0.45 and 0.54 for predicting no change"}}, "known_limit": "Against measurements of liquid metals on crystals with a gap, this method's works of separation did worse than predicting no change. They are those of ideal, clean faces, and can be many times the measured ones, above all on diamond, SiC and nitrides.", "warnings": ["Only those faces of In₄Sn₃O₁₂ that have small cells were tried, so it may have one of lower energy.", "In₄Sn₃O₁₂ is an ordered cell, which stands for a crystal whose mixed atoms are usually disordered.", "Nothing tests how far the two crystals would react in time, or whether this interface could be grown. Other faces, endings or oxygen contents can give very different values."], "caution": "Some of these results are doubtful; see the notes after them.", "substrate": {"formula": "In4Sn3O12", "space_group": "P-1", "lattice_lengths_A": [6.178, 6.266, 12.492], "face": "(001)", "cells_in_the_ending": 1, "outer_planes_before_relaxing": "InO₂, SnO at 0.7 Å, O at 1.5 Å, InO at 1.9 Å", "on_the_relaxed_bare_face": "each element's outermost atom lies at a depth of 0.0 Å for O, 0.4 Å for In and 1.2 Å for Sn", "hse06_gap_eV": 2.78, "r2scan_rvv10_gap_without_spin_orbit_coupling_eV": 1.78, "spin_orbit_coupling_included": true, "bare_ionisation_energy_eV": 8.27, "bare_electron_affinity_eV": 5.49}, "film": {"formula": "Ta2AlC", "space_group": "P6_3/mmc", "lattice_lengths_A": [3.068, 3.068, 13.912], "face": "(0001)", "cells_in_the_ending": 1, "outer_planes_before_relaxing": "Ta, C at 1.3 Å, Ta at 2.5 Å", "on_the_relaxed_bare_face": "each element's outermost atom lies at a depth of 0.0 Å for Ta, 1.2 Å for C and 4.7 Å for Al", "note": "The lattice lengths are the unstrained crystal's, and the bare levels the strained film's.", "bare_work_function_eV": 5.09}, "fit": "14 cells of Ta₂AlC(0001) on 3 of In₄Sn₃O₁₂(001), with [1-210] along [100], in 114.6 Å² and 340 atoms; the film is strained by +4.3% and −3.7% in the plane and +0.1% along its normal", "values": {"electron_barrier_eV": -0.75, "hole_barrier_eV": 3.53, "work_of_separation_J_per_m2": 3.71, "shortest_distance_across_A": 1.85, "interface_dipole_eV": 0.35}, "standard_errors": {"work_of_separation_J_per_m2": 0.12, "electron_barrier_eV": 0.75, "hole_barrier_eV": 0.75, "interface_dipole_eV": 0.75}, "definitions": {"electron_barrier_eV": "The substrate's conduction edge less the Fermi level.", "hole_barrier_eV": "The Fermi level less the substrate's valence edge.", "work_of_separation_J_per_m2": "The energy to part the interface into two relaxed slabs, with the film still strained.", "shortest_distance_across_A": "The shortest distance between an atom of the substrate and one of the film.", "interface_dipole_eV": "How far joining raises the film's levels against the substrate's, from where a common vacuum level puts them.", "standard_errors": "Rough allowances for tied endings, a field in a slab, charge in r²SCAN's bands or a semimetal's gap on the k-mesh. They aren't statistical, and leave out the method's own error."}, "search": ["the learned potential PET-MAD, with D3's dispersion, relaxed 96 placings of 6 pairs of endings, and has a work of separation of 3.93 J/m² for this one", "In₄Sn₃O₁₂ ends, before relaxing and in one cell of its face, in InO₂, SnO at 0.7 Å, O at 1.5 Å, InO at 1.9 Å", "Ta₂AlC ends, before relaxing and in one cell of its face, in Ta, C at 1.3 Å, Ta at 2.5 Å"], "other_endings": ["in the same DFT with In₄Sn₃O₁₂ ending in SnO₂, InO at 0.6 Å, O at 1.4 Å, InO at 1.9 Å, which ranks 0.10 J/m² behind: electron barrier −0.77 eV, hole barrier 3.55 eV, dipole +0.47 eV and work of separation 3.48 J/m², with a bare ionisation energy of 8.17 eV for In₄Sn₃O₁₂ and Ta–O nearest across (its joined cell's furthest atom, of O, moved 2.67 Å; less sure, for charge in r²SCAN's own bands, a negative barrier, a rearranged joined cell and the start of a reaction or of mixing)", "in the same DFT with In₄Sn₃O₁₂ ending in InO, O at 0.5 Å, SnO at 1.3 Å, InO₂ at 1.9 Å (the cut goes through a plane of InO₂, and leaves it partly filled, with InO), which ranks 0.18 J/m² behind: electron barrier −0.53 eV, hole barrier 3.31 eV, dipole −0.11 eV and work of separation 3.52 J/m², with a bare ionisation energy of 8.51 eV for In₄Sn₃O₁₂ and Ta–O nearest across (its joined cell's furthest atom, of O, moved 3.11 Å; less sure, for charge in r²SCAN's own bands, a negative barrier, a rearranged joined cell and the start of a reaction or of mixing)", "another pair of endings ties with the first, in this ranking or in the potential's alone, so its values could have come first"], "bonding": "shortest distance across 1.85 Å (Ta–O, the film's atom first); contacts within 1.17 times their covalent radii and 0.7 Å of both atoms' shortest: Ta–O 14.0 per nm² at 1.85–2.30 Å, Ta–Sn 1.7 per nm² at 2.75–3.00 Å, Ta–In 1.7 per nm² at 2.96–3.00 Å", "structure": {"cell_A": [[6.178, 0.0, 0.0], [-3.033, 18.551, 0.0], [0.0, 0.0, 50.4]], "symbols": "O O In Sn O O In O O Sn O O In O In O Sn O O O O Sn O In O In O O Sn O O In O O Sn In O O O O In Sn O O In O O Sn O O In O In O Sn O O O O Sn O In O In O O Sn O O In O O Sn In O O O O In Sn O O In O O Sn O O In O In O Sn O O O O Sn O In O In O O Sn O O In O O Sn In O O O O In Sn O O In O O Sn O O In O In O Sn O O O O Sn O In O In O O Sn O O In O O Sn In O O O O In Sn O O In O O Sn O O In O In O Sn O O O O Sn O In O In O O Sn O O In O O Sn In O O O O In Sn O O In O O Sn O O In O In O Sn O O O O Sn O In O In O O Sn O O In O O Sn In O O Al Ta C Ta Al Ta C Ta Al Ta C Ta Al Ta C Ta Al Ta C Ta Al Ta C Ta Al Ta C Ta Al Ta C Ta Al Ta C Ta Al Ta C Ta Al Ta C Ta Al Ta C Ta Al Ta C Ta Al Ta C Ta Al Ta C Ta Al Ta C Ta Al Ta C Ta Al Ta C Ta Al Ta C Ta Al Ta C Ta Al Ta C Ta Al Ta C Ta Al Ta C Ta Al Ta C Ta Al Ta C Ta Al Ta C Ta Al Ta C Ta Al Ta C Ta", "substrate_atoms": 228, "positions_from_the_learned_potential_A": [[4.45, 5.15, 6.71], [1.81, 0.51, 6.97], [2.72, 6.0, 7.1], [1.92, 2.3, 7.89], [3.91, 2.1, 7.51], [1.47, 4.24, 8.04], [-0.52, 5.46, 8.33], [0.37, 1.51, 8.91], [3.3, 6.16, 9.18], [4.65, 1.96, 9.43], [4.99, 3.92, 9.78], [2.67, 2.46, 9.89], [2.34, 4.61, 10.18], [0.51, 5.73, 10.4], [1.31, 1.47, 11.25], [5.34, 1.75, 11.36], [-0.62, 4.43, 11.72], [3.56, 5.1, 11.84], [1.22, 3.58, 11.89], [2.86, 1.54, 12.84], [0.52, 0.03, 12.88], [4.69, 0.69, 12.99], [4.93, 3.45, 13.43], [2.75, 3.62, 13.5], [2.53, 5.56, 14.27], [1.68, 0.57, 14.58], [1.41, 2.71, 14.84], [5.31, 1.21, 14.91], [-0.5, 3.19, 15.35], [-0.28, 5.2, 15.73], [3.74, 3.56, 15.98], [3.54, 5.77, 16.17], [2.71, 0.82, 16.49], [0.32, 2.93, 17.24], [2.4, 2.67, 17.29], [0.42, 5.59, 17.77], [2.31, 4.69, 17.95], [5.53, 0.03, 17.96], [1.65, 1.33, 18.85], [3.86, 2.85, 18.85], [5.75, 1.95, 19.03], [3.76, 4.86, 19.51], [-0.33, 4.61, 19.57], [4.47, 0.53, 20.32], [2.62, 1.77, 20.64], [2.43, 3.97, 20.83], [0.27, 2.34, 21.07], [0.49, 4.35, 21.45], [1.87, 0.14, 21.89], [4.76, 4.83, 21.96], [5.5, 0.78, 22.23], [3.64, 1.98, 22.54], [3.42, 3.92, 23.31], [1.24, 4.09, 23.37], [2.48, 0.66, 23.82], [0.48, 1.33, 23.92], [3.3, 6.0, 23.97], [4.93, 3.94, 24.96], [2.59, 2.41, 25.01], [0.6, 3.13, 25.06], [0.79, 5.88, 25.57], [4.81, 6.06, 25.52], [5.65, 1.78, 26.42], [3.74, 3.07, 26.62], [3.47, 5.2, 26.9], [1.25, 3.66, 27.04], [1.6, 5.64, 27.48], [2.77, 1.43, 27.93], [-0.28, 6.12, 28.35], [0.52, 2.06, 28.32], [4.75, 3.35, 28.46], [2.63, 5.82, 29.43], [4.6, 5.07, 29.56], [3.62, 2.09, 29.76], [5.5, 1.03, 29.79], [1.1, 3.25, 29.99], [3.44, 11.33, 6.71], [0.8, 6.7, 6.97], [1.71, 12.18, 7.1], [0.91, 8.49, 7.89], [2.9, 8.29, 7.51], [0.46, 10.42, 8.04], [-1.53, 11.65, 8.33], [-0.64, 7.69, 8.91], [2.29, 12.34, 9.18], [3.64, 8.14, 9.43], [3.98, 10.11, 9.78], [1.66, 8.65, 9.89], [1.33, 10.8, 10.18], [-0.5, 11.91, 10.4], [0.3, 7.65, 11.25], [4.33, 7.93, 11.36], [-1.63, 10.61, 11.72], [2.55, 11.28, 11.84], [0.21, 9.77, 11.89], [1.85, 7.72, 12.84], [-0.49, 6.21, 12.88], [3.68, 6.87, 12.99], [3.91, 9.63, 13.43], [1.74, 9.8, 13.5], [1.52, 11.74, 14.27], [0.67, 6.76, 14.58], [0.4, 8.9, 14.84], [4.29, 7.4, 14.91], [-1.51, 9.38, 15.35], [-1.29, 11.39, 15.73], [2.73, 9.75, 15.98], [2.53, 11.95, 16.17], [1.7, 7.01, 16.49], [-0.7, 9.11, 17.24], [1.39, 8.86, 17.29], [-0.59, 11.77, 17.77], [1.3, 10.87, 17.95], [4.52, 6.21, 17.96], [0.64, 7.51, 18.85], [2.85, 9.03, 18.85], [4.74, 8.13, 19.03], [2.75, 11.05, 19.51], [-1.34, 10.79, 19.57], [3.46, 6.71, 20.32], [1.61, 7.95, 20.64], [1.42, 10.16, 20.83], [-0.74, 8.52, 21.07], [-0.52, 10.53, 21.45], [0.86, 6.32, 21.89], [3.75, 11.01, 21.96], [4.49, 6.97, 22.23], [2.63, 8.16, 22.54], [2.41, 10.1, 23.31], [0.23, 10.27, 23.37], [1.47, 6.85, 23.82], [-0.53, 7.51, 23.92], [2.29, 12.18, 23.97], [3.96, 10.15, 24.93], [1.61, 8.63, 24.96], [-0.4, 9.27, 25.02], [-0.18, 12.17, 25.58], [3.82, 12.23, 25.5], [4.68, 7.98, 26.37], [2.83, 9.19, 26.58], [2.53, 11.31, 26.94], [0.16, 9.89, 26.94], [0.65, 11.78, 27.4], [1.74, 7.7, 27.69], [-1.23, 12.17, 28.21], [-0.4, 8.28, 28.23], [3.83, 9.28, 28.55], [2.0, 11.78, 29.67], [3.94, 11.03, 29.57], [2.48, 8.01, 29.66], [-1.08, 7.97, 30.86], [0.7, 9.29, 29.75], [2.43, 17.51, 6.71], [-0.22, 12.88, 6.97], [0.7, 18.36, 7.1], [-0.1, 14.67, 7.89], [1.88, 14.47, 7.51], [-0.55, 16.6, 8.04], [-2.54, 17.83, 8.33], [-1.65, 13.88, 8.91], [1.28, 18.52, 9.18], [2.63, 14.33, 9.43], [2.97, 16.29, 9.78], [0.65, 14.83, 9.89], [0.32, 16.98, 10.18], [-1.51, 18.1, 10.4], [-0.71, 13.84, 11.25], [3.32, 14.12, 11.36], [-2.64, 16.8, 11.72], [1.54, 17.46, 11.84], [-0.8, 15.95, 11.89], [0.84, 13.9, 12.84], [-1.5, 12.39, 12.88], [2.67, 13.06, 12.99], [2.9, 15.81, 13.43], [0.73, 15.98, 13.5], [0.51, 17.93, 14.27], [-0.34, 12.94, 14.58], [-0.61, 15.08, 14.84], [3.28, 13.58, 14.91], [-2.52, 15.56, 15.35], [-2.3, 17.57, 15.73], [1.72, 15.93, 15.98], [1.52, 18.14, 16.17], [0.69, 13.19, 16.49], [-1.71, 15.29, 17.24], [0.38, 15.04, 17.29], [-1.6, 17.95, 17.77], [0.29, 17.06, 17.95], [3.51, 12.39, 17.96], [-0.37, 13.7, 18.85], [1.84, 15.21, 18.85], [3.73, 14.32, 19.03], [1.74, 17.23, 19.51], [-2.35, 16.98, 19.57], [2.44, 12.9, 20.32], [0.6, 14.14, 20.64], [0.41, 16.34, 20.83], [-1.76, 14.7, 21.07], [-1.53, 16.71, 21.45], [-0.15, 12.51, 21.89], [2.74, 17.19, 21.96], [3.48, 13.15, 22.23], [1.62, 14.35, 22.54], [1.39, 16.29, 23.31], [-0.78, 16.46, 23.37], [0.46, 13.03, 23.82], [-1.55, 13.69, 23.92], [1.28, 18.37, 23.97], [2.92, 16.38, 25.07], [0.62, 14.83, 24.99], [-1.4, 15.47, 25.04], [-1.18, 18.22, 25.51], [2.8, 18.46, 25.55], [3.67, 14.15, 26.35], [1.81, 15.33, 26.68], [1.52, 17.52, 27.34], [-0.67, 15.99, 27.01], [-0.44, 18.0, 27.34], [0.79, 13.81, 27.9], [-2.24, 18.22, 28.11], [-1.38, 14.33, 28.2], [2.99, 15.37, 28.61], [1.4, 0.11, 30.95], [2.54, 17.44, 29.34], [1.79, 13.97, 29.76], [-1.43, 13.58, 30.83], [-0.13, 16.11, 30.92], [1.77, 13.42, 43.69], [1.93, 11.64, 41.47], [3.42, 12.53, 40.22], [1.82, 13.41, 38.96], [2.0, 11.64, 36.73], [1.8, 13.41, 34.51], [3.37, 12.52, 33.25], [1.86, 11.67, 31.88], [0.01, 16.07, 43.69], [0.17, 14.29, 41.47], [1.66, 15.18, 40.22], [0.06, 16.06, 38.96], [0.24, 14.29, 36.73], [0.05, 16.05, 34.57], [1.62, 15.22, 33.33], [0.1, 14.35, 32.04], [2.19, 8.12, 43.69], [2.35, 6.34, 41.47], [3.84, 7.23, 40.22], [2.24, 8.11, 38.96], [2.42, 6.34, 36.73], [2.21, 8.14, 34.46], [3.79, 7.2, 33.22], [2.3, 6.25, 31.98], [0.44, 10.77, 43.69], [0.59, 8.99, 41.47], [2.09, 9.88, 40.22], [0.49, 10.76, 38.96], [0.67, 8.99, 36.73], [0.49, 10.73, 34.45], [2.04, 9.91, 33.16], [0.55, 9.03, 31.73], [-1.32, 13.42, 43.69], [-1.16, 11.64, 41.47], [0.33, 12.53, 40.22], [-1.27, 13.41, 38.96], [-1.09, 11.64, 36.73], [-1.27, 13.39, 34.54], [0.33, 12.52, 33.26], [-1.21, 11.72, 32.04], [3.1, 16.07, 43.69], [3.26, 14.29, 41.47], [-1.43, 15.18, 40.22], [3.15, 16.06, 38.96], [3.33, 14.29, 36.73], [3.14, 16.1, 34.53], [-1.44, 15.16, 33.36], [3.25, 14.33, 32.14], [2.62, 2.82, 43.69], [2.78, 1.04, 41.47], [4.27, 1.93, 40.22], [2.67, 2.81, 38.96], [2.85, 1.04, 36.73], [2.64, 2.83, 34.52], [4.29, 1.93, 33.33], [2.78, 1.0, 32.18], [0.86, 5.47, 43.69], [1.02, 3.69, 41.47], [2.51, 4.58, 40.22], [0.91, 5.46, 38.96], [1.09, 3.69, 36.73], [0.91, 5.47, 34.49], [2.5, 4.56, 33.25], [0.99, 3.69, 31.8], [-0.9, 8.12, 43.69], [-0.74, 6.34, 41.47], [0.76, 7.23, 40.22], [-0.84, 8.11, 38.96], [-0.67, 6.34, 36.73], [-0.84, 8.11, 34.48], [0.76, 7.26, 33.18], [-0.73, 6.33, 32.04], [3.52, 10.77, 43.69], [3.68, 8.99, 41.47], [-1.0, 9.88, 40.22], [3.58, 10.76, 38.96], [3.76, 8.99, 36.73], [3.55, 10.75, 34.48], [-0.99, 9.87, 33.21], [3.69, 8.97, 32.06], [1.29, 0.17, 43.69], [-1.59, 16.94, 41.47], [-0.1, 17.83, 40.22], [1.34, 0.16, 38.96], [-1.52, 16.94, 36.73], [1.31, 0.18, 34.55], [-0.09, 17.78, 33.32], [-1.59, 16.96, 32.08], [5.71, 2.82, 43.69], [5.87, 1.04, 41.47], [1.18, 1.93, 40.22], [-0.42, 2.81, 38.96], [5.94, 1.04, 36.73], [-0.39, 2.81, 34.51], [1.14, 1.94, 33.22], [5.86, 1.01, 31.9], [3.95, 5.47, 43.69], [4.11, 3.69, 41.47], [-0.58, 4.58, 40.22], [4.0, 5.46, 38.96], [4.18, 3.69, 36.73], [3.99, 5.49, 34.52], [-0.57, 4.56, 33.3], [4.13, 3.68, 32.13], [4.37, 0.17, 43.69], [1.5, 16.94, 41.47], [2.99, 17.83, 40.22], [4.43, 0.16, 38.96], [1.57, 16.94, 36.73], [4.44, 0.17, 34.52], [2.97, 17.88, 33.3], [1.52, 16.91, 32.02]], "relaxed_positions_A": [[4.45, 5.15, 6.71], [1.81, 0.51, 6.97], [2.72, 6.0, 7.1], [1.92, 2.3, 7.89], [3.91, 2.1, 7.51], [1.47, 4.24, 8.04], [-0.52, 5.46, 8.33], [0.37, 1.51, 8.91], [3.3, 6.16, 9.18], [4.65, 1.96, 9.43], [4.99, 3.92, 9.78], [2.67, 2.46, 9.89], [2.34, 4.61, 10.18], [0.51, 5.73, 10.4], [1.31, 1.47, 11.25], [5.34, 1.75, 11.36], [-0.62, 4.43, 11.72], [3.56, 5.1, 11.84], [1.22, 3.58, 11.89], [2.86, 1.54, 12.84], [0.52, 0.03, 12.88], [4.69, 0.69, 12.99], [4.93, 3.45, 13.43], [2.75, 3.62, 13.5], [2.53, 5.56, 14.27], [1.68, 0.57, 14.58], [1.41, 2.71, 14.84], [5.31, 1.21, 14.91], [-0.5, 3.19, 15.35], [-0.28, 5.2, 15.73], [3.74, 3.56, 15.98], [3.54, 5.77, 16.17], [2.71, 0.82, 16.49], [0.32, 2.93, 17.24], [2.4, 2.67, 17.29], [0.42, 5.59, 17.77], [2.31, 4.69, 17.95], [5.53, 0.03, 17.96], [1.65, 1.33, 18.85], [3.86, 2.85, 18.85], [5.75, 1.95, 19.03], [3.76, 4.86, 19.51], [-0.33, 4.61, 19.57], [4.47, 0.53, 20.32], [2.62, 1.77, 20.64], [2.43, 3.97, 20.83], [0.27, 2.34, 21.07], [0.49, 4.35, 21.45], [1.87, 0.14, 21.89], [4.76, 4.83, 21.96], [5.5, 0.78, 22.23], [3.64, 1.98, 22.54], [3.42, 3.92, 23.31], [1.24, 4.09, 23.37], [2.48, 0.66, 23.82], [0.48, 1.33, 23.92], [3.3, 6.0, 23.97], [4.95, 3.93, 24.92], [2.6, 2.42, 25.0], [0.61, 3.12, 25.08], [0.81, 5.88, 25.56], [4.83, 6.04, 25.53], [5.66, 1.78, 26.42], [3.77, 3.03, 26.63], [3.46, 5.15, 26.82], [1.21, 3.67, 27.05], [1.63, 5.64, 27.49], [2.77, 1.45, 27.92], [-0.29, 6.09, 28.33], [0.54, 2.06, 28.34], [4.74, 3.34, 28.5], [2.73, 5.81, 29.36], [4.68, 5.04, 29.6], [3.64, 2.03, 29.8], [5.56, 1.06, 29.85], [1.09, 3.3, 30.01], [3.44, 11.33, 6.71], [0.8, 6.7, 6.97], [1.71, 12.18, 7.1], [0.91, 8.49, 7.89], [2.9, 8.29, 7.51], [0.46, 10.42, 8.04], [-1.53, 11.65, 8.33], [-0.64, 7.69, 8.91], [2.29, 12.34, 9.18], [3.64, 8.14, 9.43], [3.98, 10.11, 9.78], [1.66, 8.65, 9.89], [1.33, 10.8, 10.18], [-0.5, 11.91, 10.4], [0.3, 7.65, 11.25], [4.33, 7.93, 11.36], [-1.63, 10.61, 11.72], [2.55, 11.28, 11.84], [0.21, 9.77, 11.89], [1.85, 7.72, 12.84], [-0.49, 6.21, 12.88], [3.68, 6.87, 12.99], [3.91, 9.63, 13.43], [1.74, 9.8, 13.5], [1.52, 11.74, 14.27], [0.67, 6.76, 14.58], [0.4, 8.9, 14.84], [4.29, 7.4, 14.91], [-1.51, 9.38, 15.35], [-1.29, 11.39, 15.73], [2.73, 9.75, 15.98], [2.53, 11.95, 16.17], [1.7, 7.01, 16.49], [-0.7, 9.11, 17.24], [1.39, 8.86, 17.29], [-0.59, 11.77, 17.77], [1.3, 10.87, 17.95], [4.52, 6.21, 17.96], [0.64, 7.51, 18.85], [2.85, 9.03, 18.85], [4.74, 8.13, 19.03], [2.75, 11.05, 19.51], [-1.34, 10.79, 19.57], [3.46, 6.71, 20.32], [1.61, 7.95, 20.64], [1.42, 10.16, 20.83], [-0.74, 8.52, 21.07], [-0.52, 10.53, 21.45], [0.86, 6.32, 21.89], [3.75, 11.01, 21.96], [4.49, 6.97, 22.23], [2.63, 8.16, 22.54], [2.41, 10.1, 23.31], [0.23, 10.27, 23.37], [1.47, 6.85, 23.82], [-0.53, 7.51, 23.92], [2.29, 12.18, 23.97], [3.94, 10.15, 24.93], [1.6, 8.63, 24.96], [-0.41, 9.26, 25.03], [-0.2, 12.11, 25.52], [3.8, 12.22, 25.54], [4.66, 7.97, 26.36], [2.82, 9.17, 26.61], [2.48, 11.29, 26.96], [0.14, 9.87, 26.94], [0.59, 11.78, 27.34], [1.72, 7.69, 27.71], [-1.27, 12.16, 28.14], [-0.41, 8.25, 28.24], [3.83, 9.27, 28.57], [2.2, 11.87, 29.87], [4.07, 11.0, 29.64], [2.48, 7.98, 29.7], [-1.13, 7.98, 30.92], [0.66, 9.24, 29.79], [2.43, 17.51, 6.71], [-0.22, 12.88, 6.97], [0.7, 18.36, 7.1], [-0.1, 14.67, 7.89], [1.88, 14.47, 7.51], [-0.55, 16.6, 8.04], [-2.54, 17.83, 8.33], [-1.65, 13.88, 8.91], [1.28, 18.52, 9.18], [2.63, 14.33, 9.43], [2.97, 16.29, 9.78], [0.65, 14.83, 9.89], [0.32, 16.98, 10.18], [-1.51, 18.1, 10.4], [-0.71, 13.84, 11.25], [3.32, 14.12, 11.36], [-2.64, 16.8, 11.72], [1.54, 17.46, 11.84], [-0.8, 15.95, 11.89], [0.84, 13.9, 12.84], [-1.5, 12.39, 12.88], [2.67, 13.06, 12.99], [2.9, 15.81, 13.43], [0.73, 15.98, 13.5], [0.51, 17.93, 14.27], [-0.34, 12.94, 14.58], [-0.61, 15.08, 14.84], [3.28, 13.58, 14.91], [-2.52, 15.56, 15.35], [-2.3, 17.57, 15.73], [1.72, 15.93, 15.98], [1.52, 18.14, 16.17], [0.69, 13.19, 16.49], [-1.71, 15.29, 17.24], [0.38, 15.04, 17.29], [-1.6, 17.95, 17.77], [0.29, 17.06, 17.95], [3.51, 12.39, 17.96], [-0.37, 13.7, 18.85], [1.84, 15.21, 18.85], [3.73, 14.32, 19.03], [1.74, 17.23, 19.51], [-2.35, 16.98, 19.57], [2.44, 12.9, 20.32], [0.6, 14.14, 20.64], [0.41, 16.34, 20.83], [-1.76, 14.7, 21.07], [-1.53, 16.71, 21.45], [-0.15, 12.51, 21.89], [2.74, 17.19, 21.96], [3.48, 13.15, 22.23], [1.62, 14.35, 22.54], [1.39, 16.29, 23.31], [-0.78, 16.46, 23.37], [0.46, 13.03, 23.82], [-1.55, 13.69, 23.92], [1.28, 18.37, 23.97], [2.92, 16.36, 25.01], [0.62, 14.8, 24.99], [-1.4, 15.46, 25.05], [-1.18, 18.24, 25.52], [2.8, 18.43, 25.58], [3.66, 14.14, 26.35], [1.81, 15.34, 26.68], [1.53, 17.52, 27.2], [-0.7, 15.98, 26.99], [-0.45, 17.99, 27.38], [0.79, 13.78, 27.87], [-2.28, 18.24, 28.12], [-1.4, 14.35, 28.23], [2.95, 15.36, 28.63], [1.39, 0.12, 31.0], [2.48, 17.45, 29.36], [1.72, 13.98, 29.78], [-1.5, 13.58, 30.89], [-0.18, 16.1, 30.98], [1.74, 13.42, 43.77], [1.9, 11.65, 41.55], [3.39, 12.53, 40.3], [1.79, 13.42, 39.04], [1.97, 11.65, 36.82], [1.77, 13.4, 34.58], [3.34, 12.52, 33.31], [1.87, 11.59, 32.0], [-0.02, 16.07, 43.77], [0.14, 14.3, 41.55], [1.63, 15.18, 40.3], [0.03, 16.07, 39.04], [0.21, 14.3, 36.82], [0.03, 16.06, 34.6], [1.59, 15.21, 33.37], [0.07, 14.32, 32.12], [2.16, 8.12, 43.77], [2.32, 6.35, 41.55], [3.82, 7.23, 40.3], [2.22, 8.12, 39.04], [2.4, 6.35, 36.82], [2.17, 8.12, 34.58], [3.76, 7.21, 33.34], [2.24, 6.26, 32.15], [0.41, 10.77, 43.77], [0.57, 9.0, 41.55], [2.06, 9.88, 40.3], [0.46, 10.77, 39.04], [0.64, 9.0, 36.82], [0.44, 10.74, 34.55], [1.99, 9.89, 33.28], [0.54, 9.04, 31.76], [-1.35, 13.42, 43.77], [-1.19, 11.65, 41.55], [0.3, 12.53, 40.3], [-1.3, 13.42, 39.04], [-1.12, 11.65, 36.82], [-1.3, 13.4, 34.59], [0.33, 12.49, 33.31], [-1.21, 11.69, 32.16], [3.07, 16.07, 43.77], [3.23, 14.3, 41.55], [-1.45, 15.18, 40.3], [3.12, 16.07, 39.04], [3.3, 14.3, 36.82], [3.1, 16.08, 34.6], [-1.48, 15.18, 33.4], [3.24, 14.33, 32.21], [2.59, 2.82, 43.77], [2.75, 1.05, 41.55], [4.24, 1.93, 40.3], [2.64, 2.82, 39.04], [2.82, 1.05, 36.82], [2.6, 2.81, 34.61], [4.26, 1.94, 33.37], [2.73, 1.03, 32.25], [0.83, 5.47, 43.77], [0.99, 3.7, 41.55], [2.48, 4.58, 40.3], [0.88, 5.47, 39.04], [1.06, 3.7, 36.82], [0.86, 5.45, 34.59], [2.43, 4.56, 33.36], [0.94, 3.71, 31.81], [-0.92, 8.12, 43.77], [-0.77, 6.35, 41.55], [0.73, 7.23, 40.3], [-0.87, 8.12, 39.04], [-0.69, 6.35, 36.82], [-0.87, 8.12, 34.56], [0.7, 7.25, 33.29], [-0.81, 6.37, 32.16], [3.5, 10.77, 43.77], [3.66, 9.0, 41.55], [-1.03, 9.88, 40.3], [3.55, 10.77, 39.04], [3.73, 9.0, 36.82], [3.51, 10.75, 34.56], [-1.03, 9.86, 33.29], [3.63, 8.96, 32.15], [1.26, 0.17, 43.77], [-1.62, 16.95, 41.55], [-0.12, 17.83, 40.3], [1.31, 0.17, 39.04], [-1.54, 16.95, 36.82], [1.29, 0.16, 34.6], [-0.11, 17.81, 33.35], [-1.62, 16.96, 32.12], [5.68, 2.82, 43.77], [5.84, 1.05, 41.55], [1.15, 1.93, 40.3], [-0.45, 2.82, 39.04], [5.91, 1.05, 36.82], [-0.42, 2.81, 34.54], [1.09, 1.95, 33.26], [5.84, 1.02, 31.95], [3.92, 5.47, 43.77], [4.08, 3.7, 41.55], [-0.6, 4.58, 40.3], [3.97, 5.47, 39.04], [4.15, 3.7, 36.82], [3.94, 5.48, 34.62], [-0.63, 4.57, 33.35], [4.05, 3.69, 32.21], [4.35, 0.17, 43.77], [1.47, 16.95, 41.55], [2.97, 17.83, 40.3], [4.4, 0.17, 39.04], [1.54, 16.95, 36.82], [4.41, 0.17, 34.59], [2.94, 17.88, 33.34], [1.51, 16.91, 32.07]], "largest_force_eV_per_A": 0.044}, "notes_on_the_results": {"warnings": ["The Fermi level has reached r²SCAN's own conduction band, whose carriers hold it back, so the barriers are less sure. The edges are read just behind the relaxed atoms.", "A negative barrier's size isn't reliable, since the edges were corrected after the charge had settled, and the k-mesh misses the band's extremum. It means that there is little or no barrier, and that the other is about the gap.", "The joined cell has rearranged, moving an atom of O in In₄Sn₃O₁₂ by 2.8 Å, and another search could end elsewhere.", "The crystals have begun to react or mix, and the values include that. These atoms have lost at least half of their shortest bonds to their own crystal, and are bonded to the other: 3 O of In₄Sn₃O₁₂ (from In to Ta) and 3 O of In₄Sn₃O₁₂ (from Sn to Ta)."]}, "run_times": ["structure search with the learned potential PET-MAD and D3 (340 atoms): 2,024 s on 16 vCPUs (AMD EPYC).", "r²SCAN+rVV10 potentials and edges of a bulk crystal in our DFT code (38 atoms): 14 s on 16 vCPUs (AMD EPYC).", "HSE06 band edges of a bulk crystal in our DFT code (38 atoms): 17 s on 60 vCPUs (AMD EPYC).", "r²SCAN+rVV10 relaxation of a slab in our DFT code, 4 runs (340 atoms): 1,236 to 3,877 s each on 60 vCPUs (Intel Xeon).", "r²SCAN+rVV10 single point of a slab in our DFT code, 6 runs (228 to 340 atoms): 162 to 742 s each on 60 vCPUs (AMD EPYC, Intel Xeon).", "r²SCAN+rVV10 relaxation of a slab in our DFT code, 4 runs (112 to 228 atoms): 258 to 1,114 s each on 16 vCPUs (AMD EPYC, Intel Xeon).", "r²SCAN+rVV10 single point of a slab in our DFT code (112 atoms): 148 s on 16 vCPUs (Intel Xeon)."]}